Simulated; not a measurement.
{"formula": "K3NbF8", "space_group": "P6_3mc", "property": "band gap", "method": {"name": "HSE06, without phonons or spin–orbit coupling, but for the values that name the coupling", "program": "dft", "known_error": "We have no test on such crystals, and in our tests on other compounds of early transition metals HSE06 was usually wider than the measured gap, mostly an edge of absorption, by 0.4 to 1.0 eV."}, "notes": ["Coordinates of k are in the reciprocal axes of the conventional cell."], "structure": {"cell": {"a": 8.221, "c": 6.243}, "sites": [["K", "6c", 0.1543, 0.8457, 0], ["Nb", "2b", "1/3", "2/3", 0.4957], ["F", "2a", 0, 0, 0.2579], ["F", "2b", "1/3", "2/3", 0.8098], ["F", "6c", 0.2006, 0.7994, 0.5729], ["F", "6c", 0.438, 0.562, 0.2888]], "relaxed_in": "r²SCAN", "starting_structure": "a guess, made by putting other elements into another crystal's structure, and relaxing or resizing it with learned potentials"}, "values": {"band_gap_eV": 4.9, "gap_type": "direct", "valence_top_at": "Γ", "conduction_bottom_at": "Γ", "least_direct_gap_eV": 4.9, "band_gap_with_spin_orbit_eV": 4.88}, "ground_state": {"method": "r²SCAN", "program": "dft", "energy_above_hull_meV_per_atom": 0, "band_gap_eV": 3.47, "magnetic_order": "none"}, "notes_on_the_results": {"notes": ["The conduction bands are as low at a point near k = (0, 0, 0.29), to within 0.01 eV.", "The gap with spin–orbit coupling is HSE06's, less the 0.02 eV that the coupling takes from the gap in r²SCAN on this structure."]}, "run_times": {"this_property": ["HSE06 single point with band energies (24 atoms, 3×3×3 k-mesh, bands at 5 k-points): 67 s on 16 vCPUs (Intel Xeon).", "r²SCAN+SOC single point with band energies (24 atoms, 36 k-points, with a search for the band edges over many further k-points): 96 s on 16 vCPUs (Intel Xeon).", "Together these used 43 vCPU-minutes.", "Of these, the runs added for a study of the band edges with spin–orbit coupling (methods run: r²SCAN+SOC) used 26 vCPU-minutes.", "A calculation may also rest on runs that weren't added for it."]}}